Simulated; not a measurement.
{"material": "Pm-3m TbHg(100) on I4/mmm Ca₂ZnN₂(001)", "family": "metals on semiconductors and insulators", "design": {"substrate": "Ca2ZnN2", "film": "TbHg", "fit": 1}, "method": "One abrupt interface between two stoichiometric slabs in vacuum, at 0 K, with the film strained to the substrate. Indices are on the axes of each space group's standard setting. Each crystal was relaxed beforehand in r²SCAN+rVV10 in VASP. The learned potential PET-MAD ranked its faces and endings, and with D3 chose the arrangement, and but for magnetic metals and some other magnets set the film's thinning and inner displacements and each slab's far face, which DFT holds as they are. r²SCAN+rVV10 in our DFT code (PAW, 480 eV, dipole correction) relaxed up to 6 Å on each side of the interface, and the same atoms of each slab alone, for up to three pairs of endings. The values are those of the pair with the highest work of separation less the cost of its two cuts, which is the potential's less what the bare slabs gain in DFT. Band edges are those of the unstrained bulk crystals in HSE06, plus any spin–orbit shift from r²SCAN in VASP, lined up by the atoms' potentials in each slab's middle, and followed to the interface along any field there.", "check_against_measurements": {"summary": "The barriers were compared with published measurements on 249 pairs, whatever face was measured and with a pair's two barriers related by its measured gap, and were 0.45 eV off for electrons and 0.53 for holes (root mean square), with the largest misses on wide gaps. Their differences between two substrates under one metal beat predicting none, though for electrons only narrowly without the gaps of over 5 eV, but those between two metals on one substrate didn't: they were 0.44 eV off against 0.38, though 70% of those measured at 0.2 eV or more had the right sign. The works were compared with those of 62 pairs, mostly from liquid drops on ceramics or glass and then raised by 28% (the median by which the solid metals' calculated surface energies exceed their liquids' measured surface tensions), and were 0.76 J/m² too high on average, most of all on nitrides, SiC and diamond, and their differences were worse than predicting none (1.04 against 0.54 J/m²). The dipole is unchecked. Where two metals' barriers were calculated to differ by 0.65 eV or more, the measured difference was typically a third of that, so a ranking of metals is the calculation's, and may not hold in real contacts. The 25 electron barriers that were calculated at 0.6 eV or less, with 1.5 eV or more for holes, were 0.5 eV too low on average. About a fifth of the library was added after this comparison: most of its magnets, ordered alloys and semimetals, every crystal of over 24 atoms, and those with Pr, Nd or a noble gas. Eleven electron barriers with those metals, seven of them Cr's, were then 0.77 eV off, or 0.43 without Cr on BN, which was 2.2 eV too low. Three more were stopped unfinished.", "properties": {"electron barrier": {"bar": "missed, with an error in a change of substrate of 0.63 eV, against a bar of 0.40 and 1.31 for predicting no change", "least_change_taken_as_resolved": "0.65 eV"}, "hole barrier": {"bar": "missed, with an error in a change of substrate of 0.80 eV, against a bar of 0.40 and 1.71 for predicting no change", "least_change_taken_as_resolved": "0.8 eV"}}, "failed": {"a barrier's change between two metals on one substrate": "an error of 0.44 eV, against a bar of 0.40 and 0.38 for predicting no change", "work of separation": "an error in a change of 1.04 J/m², against a bar of 0.45 and 0.54 for predicting no change"}}, "known_limit": "Against measurements of liquid metals on crystals with a gap, this method's works of separation did worse than predicting no change. They are those of ideal, clean faces, and can be many times the measured ones, above all on diamond, SiC and nitrides. Where our DFT code holds a lanthanide's 4f shell in the core, it uses pslibrary's PAW files with an added f projector. That projector was set by agreement with VASP, so a repeat in VASP isn't wholly independent. Our DFT code often warns that a k-mesh, which is shifted off Γ, lacks the crystal's symmetry. For 107 bulk crystals with that warning, the HSE06 gaps were within 0.1 eV of VASP's. Its effect on the slabs is untested.", "warnings": ["The 4f electrons of Tb are held in the core, as for a trivalent atom, by pslibrary's PAW files with an added f projector that was set by agreement with VASP.", "Nothing tests how far the two crystals would react in time, or whether this interface could be grown. Other faces, endings or oxygen contents can give very different values."], "caution": "Some of these results are doubtful; see the notes after them.", "substrate": {"formula": "Ca2ZnN2", "space_group": "I4/mmm", "lattice_lengths_A": [3.563, 3.563, 12.53], "face": "(001)", "cells_in_the_ending": 1, "outer_planes_before_relaxing": "CaN, Zn at 2.0 Å", "on_the_relaxed_bare_face": "each element's outermost atom lies at a depth of 0.0 Å for Ca, 0.2 Å for N and 2.0 Å for Zn", "hse06_gap_eV": 1.6, "r2scan_rvv10_gap_without_spin_orbit_coupling_eV": 0.94, "spin_orbit_coupling_included": true, "bare_ionisation_energy_eV": 2.52, "bare_electron_affinity_eV": 0.92}, "film": {"formula": "TbHg", "space_group": "Pm-3m", "lattice_lengths_A": [3.695, 3.695, 3.695], "face": "(100)", "cells_in_the_ending": 1, "outer_planes_before_relaxing": "Tb, Hg at 1.8 Å", "on_the_relaxed_bare_face": "each element's outermost atom lies at a depth of 0.0 Å for Tb and 1.8 Å for Hg", "note": "The lattice lengths are the unstrained crystal's, and the bare levels the strained film's.", "bare_work_function_eV": 3.38}, "fit": "1 cell of TbHg(100) on 1 of Ca₂ZnN₂(001), with [001] along [010], in 12.7 Å² and 28 atoms; the film is strained by −3.6% and −3.6% in the plane and +4.6% along its normal", "values": {"electron_barrier_eV": 0.31, "hole_barrier_eV": 1.29, "work_of_separation_J_per_m2": 2.37, "shortest_distance_across_A": 2.24, "interface_dipole_eV": 2.15}, "standard_errors": {}, "definitions": {"electron_barrier_eV": "The substrate's conduction edge less the Fermi level.", "hole_barrier_eV": "The Fermi level less the substrate's valence edge.", "work_of_separation_J_per_m2": "The energy to part the interface into two relaxed slabs, with the film still strained.", "shortest_distance_across_A": "The shortest distance between an atom of the substrate and one of the film.", "interface_dipole_eV": "How far joining raises the film's levels against the substrate's, from where a common vacuum level puts them."}, "search": ["the learned potential PET-MAD, with D3's dispersion, relaxed 32 placings of 2 pairs of endings, and has a work of separation of 2.57 J/m² for this one", "Ca₂ZnN₂ ends, before relaxing and in one cell of its face, in CaN, Zn at 2.0 Å", "TbHg ends, before relaxing and in one cell of its face, in Tb, Hg at 1.8 Å", "the potential has no spin, and was given Y in place of Tb"], "other_endings": ["in the same DFT with TbHg ending in Hg, Tb at 1.8 Å, which ranks 1.03 J/m² behind: electron barrier 1.04 eV, hole barrier 0.56 eV, dipole +2.29 eV and work of separation 1.33 J/m², with a bare work function of 4.25 eV for TbHg and Hg–N nearest across (its joined cell's furthest atom, of Ca, moved 0.05 Å)"], "bonding": "shortest distance across 2.24 Å (Tb–N, the film's atom first); contacts within 1.17 times their covalent radii and 0.7 Å of both atoms' shortest: Tb–N 7.9 per nm² at 2.24 Å", "structure": {"cell_A": [[3.563, 0.0, 0.0], [0.0, 3.563, 0.0], [0.0, 0.0, 51.84]], "symbols": "Ca N Zn N Ca Ca N Zn N Ca Ca N Zn N Ca Ca N Zn N Ca Hg Tb Hg Tb Hg Tb Hg Tb", "substrate_atoms": 20, "positions_from_the_learned_potential_A": [[0.0, 0.0, 6.76], [1.78, 1.78, 7.0], [1.78, 1.78, 8.82], [1.78, 1.78, 10.64], [0.0, 3.56, 10.85], [1.78, 1.78, 13.01], [3.56, 3.56, 13.23], [0.0, 0.0, 15.05], [0.0, 0.0, 16.88], [1.78, 1.78, 17.09], [0.0, 0.0, 19.28], [1.78, 1.78, 19.49], [1.78, 1.78, 21.32], [1.78, 1.78, 23.14], [0.0, 0.0, 23.36], [1.78, 1.78, 25.5], [3.56, 3.56, 25.76], [0.0, 0.0, 27.56], [0.0, 0.01, 29.45], [1.79, 1.79, 29.34], [1.79, 1.79, 45.08], [0.01, 0.01, 43.32], [1.79, 1.8, 41.39], [0.01, 0.01, 39.43], [1.79, 1.8, 37.5], [0.01, 0.01, 35.57], [1.79, 1.8, 33.51], [0.0, 0.01, 31.67]], "relaxed_positions_A": [[0.0, 0.0, 6.76], [1.78, 1.78, 7.0], [1.78, 1.78, 8.82], [1.78, 1.78, 10.64], [0.0, 3.56, 10.85], [1.78, 1.78, 13.01], [3.56, 3.56, 13.23], [0.0, 0.0, 15.05], [0.0, 0.0, 16.88], [1.78, 1.78, 17.09], [0.0, 0.0, 19.28], [1.78, 1.78, 19.49], [1.78, 1.78, 21.32], [1.78, 1.78, 23.14], [0.0, 0.0, 23.36], [1.78, 1.78, 25.54], [3.56, 3.56, 25.75], [0.0, 0.0, 27.57], [0.0, 0.01, 29.48], [1.78, 1.79, 29.37], [1.79, 1.79, 45.01], [0.01, 0.0, 43.25], [1.79, 1.8, 41.32], [0.0, 0.01, 39.36], [1.79, 1.79, 37.43], [0.0, 0.01, 35.53], [1.79, 1.79, 33.53], [0.0, 0.01, 31.72]], "largest_force_eV_per_A": 0.027}, "notes_on_the_results": {"warnings": ["The slab of Ca₂ZnN₂ carries a field, by which its levels are put 0.25 eV lower at the interface than in its middle. The values are less sure for that."]}, "run_times": ["structure search with the learned potential PET-MAD and D3 (28 atoms): 106 s on 16 vCPUs (AMD EPYC).", "r²SCAN+rVV10 potentials and edges of a bulk crystal in our DFT code (5 atoms): 7 s on 16 vCPUs (Intel Xeon).", "HSE06 band edges of a bulk crystal in our DFT code (5 atoms): 6 s on 16 vCPUs (AMD EPYC).", "r²SCAN+rVV10 relaxation of a slab in our DFT code (28 atoms): 261 s on 16 vCPUs (AMD EPYC).", "r²SCAN+rVV10 single point of a slab in our DFT code, 4 runs (8 to 28 atoms): 16 to 106 s each on 16 vCPUs (AMD EPYC, Intel Xeon).", "r²SCAN+rVV10 relaxation of a slab in our DFT code, 3 runs (8 to 20 atoms): 23 to 28 s each on 16 vCPUs (AMD EPYC).", "r²SCAN+rVV10 relaxation of a slab in our DFT code (28 atoms): 241 s on 16 vCPUs (AMD EPYC).", "r²SCAN+rVV10 single point of a slab in our DFT code (28 atoms): 407 s on 16 vCPUs (AMD EPYC)."]}